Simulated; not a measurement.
{"series": "Wet etching by F⁻, with 2 further water molecules: Si(OH)₃ bound to N", "what_changes": "the group that leaves", "about": "These values are gathered from the members' own records, and the series may have further members that aren't given here. A pair of members is compared in the methods that have both. The methods disagree on it if two put it in opposite orders, each by more than any stated margin, and it's otherwise too close to tell if one is within that margin. Signs are counted likewise. A percentage is null where the mean size is within the margin. Agreement between methods doesn't show that they're right.", "quantities": [{"quantity": "the free-energy barrier at 25 °C, in kJ/mol, as the largest rise from the separate reactants, their complex or an intermediate", "methods_and_checks": ["Each cluster is a free molecule, whose name gives the bond that breaks after a dash, or as atoms 1 and 2 of its SMILES, and one step's rate isn't a film's etch rate. The functionals' values are def2-TZVPD single points by PySCF 2.15.1, in SMD water unless another continuum is named, on B3LYP-D4's structures, which a learned potential proposed, and with B3LYP-D4's vibrations. Any CCSD(T) is Psi4 1.11's DLPNO, with MP2's correction to the basis limit and ωB97M-V's solvation. The separate reactants are the cluster alone, and the etchant with its waters, each at 1 mol/L but for water, which is pure. Every method's barrier is along the path whose top is the lowest found by ωB97M-V, though it may start from a minimum beside that path, and every method's highest free energy is on that same path, which needn't be the lowest by the other methods. These calculations missed their check against measurements. ωB97M-V's barriers are 13 kJ/mol (17%) off on average for molecules in water, and order 49 of 53 clearly different pairs rightly, but its differences are about as far off as the measured ones are large. Against films' etch rates it's 27 kJ/mol (30%) off for Si, Ge and their compounds, and 44 (54%) too low for metals' oxides. It orders only 24 of 35 clear pairs of films rightly, and wrongly makes nitride faster than silica in dilute HF, and Ge slower than Si in H₂O₂."], "members": [{"member": "Si(OH)₃–NH₂", "note": "Associative.", "ωB97M-V": 33.9, "PBE0-D3(BJ)": 38.4, "r²SCAN-D4": 35.4, "LC-ωPBE-D3(BJ)": 41.6, "CCSD(T)": 37.2, "ωB97M-V in C-PCM": 35.8}, {"member": "Si(OH)₃–NHSiH₃", "note": "Associative.", "ωB97M-V": 50.6, "PBE0-D3(BJ)": 54.0, "r²SCAN-D4": 49.4, "LC-ωPBE-D3(BJ)": 55.2, "CCSD(T)": 51.5, "ωB97M-V in C-PCM": 57.4}], "agreement": {"margin": 4.0, "all methods": {"on_each_member's_sign": {"agree": 2, "disagree": 0}, "on_each_pair's_order": {"agree": 1, "disagree": 0}}, "PBE0-D3(BJ) against ωB97M-V": {"on_each_member's_sign": {"agree": 2, "disagree": 0}, "on_each_pair's_order": {"agree": 1, "disagree": 0}, "mean_difference": 3.95, "mean_absolute_difference_as_percent_of_the_mean_size": 9.3, "mean_absolute_difference_in_changes_between_members_as_percent_of_their_mean_size": 6.6}, "r²SCAN-D4 against ωB97M-V": {"on_each_member's_sign": {"agree": 2, "disagree": 0}, "on_each_pair's_order": {"agree": 1, "disagree": 0}, "mean_difference": 0.15, "mean_absolute_difference_as_percent_of_the_mean_size": 3.2, "mean_absolute_difference_in_changes_between_members_as_percent_of_their_mean_size": 16.2}, "LC-ωPBE-D3(BJ) against ωB97M-V": {"on_each_member's_sign": {"agree": 2, "disagree": 0}, "on_each_pair's_order": {"agree": 1, "disagree": 0}, "mean_difference": 6.15, "mean_absolute_difference_as_percent_of_the_mean_size": 14.6, "mean_absolute_difference_in_changes_between_members_as_percent_of_their_mean_size": 18.6}, "CCSD(T) against ωB97M-V": {"on_each_member's_sign": {"agree": 2, "disagree": 0}, "on_each_pair's_order": {"agree": 1, "disagree": 0}, "mean_difference": 2.1, "mean_absolute_difference_as_percent_of_the_mean_size": 5.0, "mean_absolute_difference_in_changes_between_members_as_percent_of_their_mean_size": 14.4}, "ωB97M-V in C-PCM against ωB97M-V": {"on_each_member's_sign": {"agree": 2, "disagree": 0}, "on_each_pair's_order": {"agree": 1, "disagree": 0}, "mean_difference": 4.35, "mean_absolute_difference_as_percent_of_the_mean_size": 10.3, "mean_absolute_difference_in_changes_between_members_as_percent_of_their_mean_size": 29.3}}}, {"quantity": "the path's highest free energy above the separate reactants at 25 °C, in kJ/mol", "methods_and_checks": ["Each cluster is a free molecule, whose name gives the bond that breaks after a dash, or as atoms 1 and 2 of its SMILES, and one step's rate isn't a film's etch rate. The functionals' values are def2-TZVPD single points by PySCF 2.15.1, in SMD water unless another continuum is named, on B3LYP-D4's structures, which a learned potential proposed, and with B3LYP-D4's vibrations. Any CCSD(T) is Psi4 1.11's DLPNO, with MP2's correction to the basis limit and ωB97M-V's solvation. The separate reactants are the cluster alone, and the etchant with its waters, each at 1 mol/L but for water, which is pure. Every method's barrier is along the path whose top is the lowest found by ωB97M-V, though it may start from a minimum beside that path, and every method's highest free energy is on that same path, which needn't be the lowest by the other methods. These calculations missed their check against measurements. ωB97M-V's barriers are 13 kJ/mol (17%) off on average for molecules in water, and order 49 of 53 clearly different pairs rightly, but its differences are about as far off as the measured ones are large. Against films' etch rates it's 27 kJ/mol (30%) off for Si, Ge and their compounds, and 44 (54%) too low for metals' oxides. It orders only 24 of 35 clear pairs of films rightly, and wrongly makes nitride faster than silica in dilute HF, and Ge slower than Si in H₂O₂."], "members": [{"member": "Si(OH)₃–NH₂", "ωB97M-V": 33.9, "PBE0-D3(BJ)": 37.8, "r²SCAN-D4": 30.3, "LC-ωPBE-D3(BJ)": 41.6, "CCSD(T)": 37.2, "ωB97M-V in C-PCM": 35.8}, {"member": "Si(OH)₃–NHSiH₃", "ωB97M-V": 50.2, "PBE0-D3(BJ)": 50.2, "r²SCAN-D4": 40.0, "LC-ωPBE-D3(BJ)": 55.2, "CCSD(T)": 51.5, "ωB97M-V in C-PCM": 51.4}], "agreement": {"margin": 4.0, "all methods": {"on_each_member's_sign": {"agree": 2, "disagree": 0}, "on_each_pair's_order": {"agree": 1, "disagree": 0}}, "PBE0-D3(BJ) against ωB97M-V": {"on_each_member's_sign": {"agree": 2, "disagree": 0}, "on_each_pair's_order": {"agree": 1, "disagree": 0}, "mean_difference": 1.95, "mean_absolute_difference_as_percent_of_the_mean_size": 4.6, "mean_absolute_difference_in_changes_between_members_as_percent_of_their_mean_size": 23.9}, "r²SCAN-D4 against ωB97M-V": {"on_each_member's_sign": {"agree": 2, "disagree": 0}, "on_each_pair's_order": {"agree": 1, "disagree": 0}, "mean_difference": -6.9, "mean_absolute_difference_as_percent_of_the_mean_size": 16.4, "mean_absolute_difference_in_changes_between_members_as_percent_of_their_mean_size": 40.5}, "LC-ωPBE-D3(BJ) against ωB97M-V": {"on_each_member's_sign": {"agree": 2, "disagree": 0}, "on_each_pair's_order": {"agree": 1, "disagree": 0}, "mean_difference": 6.35, "mean_absolute_difference_as_percent_of_the_mean_size": 15.1, "mean_absolute_difference_in_changes_between_members_as_percent_of_their_mean_size": 16.6}, "CCSD(T) against ωB97M-V": {"on_each_member's_sign": {"agree": 2, "disagree": 0}, "on_each_pair's_order": {"agree": 1, "disagree": 0}, "mean_difference": 2.3, "mean_absolute_difference_as_percent_of_the_mean_size": 5.5, "mean_absolute_difference_in_changes_between_members_as_percent_of_their_mean_size": 12.3}, "ωB97M-V in C-PCM against ωB97M-V": {"on_each_member's_sign": {"agree": 2, "disagree": 0}, "on_each_pair's_order": {"agree": 1, "disagree": 0}, "mean_difference": 1.55, "mean_absolute_difference_as_percent_of_the_mean_size": 3.7, "mean_absolute_difference_in_changes_between_members_as_percent_of_their_mean_size": 4.3}}}]}